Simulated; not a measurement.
{"series": "Interstitial H at the dislocations of Au", "what_changes": "the dislocation", "about": "These values are gathered from the members' own records, and the series may have further members that aren't given here. A pair of members is compared in the methods that have both. The methods disagree on it if two put it in opposite orders, each by more than any stated margin, and it's otherwise too close to tell if one is within that margin. Signs are counted likewise. A percentage is null where the mean size is within the margin. Agreement between methods doesn't show that they're right.", "quantities": [{"quantity": "the binding energy at the best place found, in eV (positive for attraction)", "methods_and_checks": ["Plane-wave PAW DFT, on periodic arrays of dislocations 1 to 4 nm apart. PBEsol relaxed the structures, or RPBE those of Fe, Co and Ni, and the other methods are single points. This kind of calculation narrowly missed its check against measurements. r²SCAN gave 9 of 13 bindings within a factor of 1.5 (median error 18%), while H in Al, N in Fe, O in Ta and Ag in Al were 36 to 70% too weak. Differences between like cases had 13 of 16 signs right, but a median error of 53%, where 50% was allowed. That covers only the hosts Al, Fe, Ni, Cu, Ag, Ta and W."], "members": [{"member": "1/2⟨110⟩ 60° dislocation", "r²SCAN": 0.13, "RPBE": 0.1}, {"member": "1/2⟨110⟩ edge dislocation", "PBEsol": 0.2, "r²SCAN": 0.16, "RPBE": 0.14}]}]}